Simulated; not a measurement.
{"series": "Adsorption of the chlorosilanes on a free monolayer of h-BN", "what_changes": "the number of Cl", "about": "These values are gathered from the members' own records, and the series may have further members that aren't given here. A pair of members is compared in the methods that have both. The methods disagree on it if two put it in opposite orders, each by more than any stated margin, and it's otherwise too close to tell if one is within that margin. Signs are counted likewise. A percentage is null where the mean size is within the margin. Agreement between methods doesn't show that they're right.", "quantities": [{"quantity": "adsorption energy, in eV", "methods_and_checks": ["Plane-wave PAW DFT, with one adsorbate in a periodic slab's cell. A learned potential proposed the poses, r²SCAN+rVV10 relaxed the best, and the other functionals took its lowest structure, which they relaxed again on metals and left as it was elsewhere, so another form may be lower in them. Each value is for the lowest structure found in which the adsorbate stays whole, counted from the clean slab and the free adsorbate, and is negative for binding. A member that reacted in every start, or in effect in its lowest structure, is missing. Reactions weren't searched for and no barrier was calculated, so a member with no remark on a lower product may be only metastable too. Members can also differ in their cell, as each one's coverage shows, and unlike surfaces in their slab's thickness and in how fully they're ended."], "members": [{"member": "SiH2Cl2", "note": "0.7 per nm²; no bond to the surface; its class is unchecked against measurements", "r²SCAN+rVV10": -0.31, "rev-vdW-DF2": -0.3, "RPBE-D3": -0.3, "HSE06-D3": -0.38, "ωB97M-V": -0.37}, {"member": "SiHCl3", "note": "0.7 per nm²; no bond to the surface; its class is unchecked against measurements", "r²SCAN+rVV10": -0.36, "rev-vdW-DF2": -0.34, "RPBE-D3": -0.33, "HSE06-D3": -0.43, "ωB97M-V": -0.42}, {"member": "SiCl4", "note": "0.7 per nm²; no bond to the surface; its class is unchecked against measurements", "r²SCAN+rVV10": -0.36, "rev-vdW-DF2": -0.35, "RPBE-D3": -0.34, "HSE06-D3": -0.44, "ωB97M-V": -0.43}], "agreement": {"margin": 0.05, "all methods": {"on_each_member's_sign": {"agree": 3, "disagree": 0}, "on_each_pair's_order": {"agree": 0, "disagree": 0, "too_close_to_tell": 3}}, "rev-vdW-DF2 against r²SCAN+rVV10": {"on_each_member's_sign": {"agree": 3, "disagree": 0}, "on_each_pair's_order": {"agree": 0, "disagree": 0, "too_close_to_tell": 3}, "mean_difference": 0.0133, "mean_absolute_difference_as_percent_of_the_mean_size": 3.9, "mean_absolute_difference_in_changes_between_members_as_percent_of_their_mean_size": null}, "RPBE-D3 against r²SCAN+rVV10": {"on_each_member's_sign": {"agree": 3, "disagree": 0}, "on_each_pair's_order": {"agree": 0, "disagree": 0, "too_close_to_tell": 3}, "mean_difference": 0.02, "mean_absolute_difference_as_percent_of_the_mean_size": 5.8, "mean_absolute_difference_in_changes_between_members_as_percent_of_their_mean_size": null}, "HSE06-D3 against r²SCAN+rVV10": {"on_each_member's_sign": {"agree": 3, "disagree": 0}, "on_each_pair's_order": {"agree": 0, "disagree": 0, "too_close_to_tell": 3}, "mean_difference": -0.0733, "mean_absolute_difference_as_percent_of_the_mean_size": 21.4, "mean_absolute_difference_in_changes_between_members_as_percent_of_their_mean_size": null}, "ωB97M-V against r²SCAN+rVV10": {"on_each_member's_sign": {"agree": 3, "disagree": 0}, "on_each_pair's_order": {"agree": 0, "disagree": 0, "too_close_to_tell": 3}, "mean_difference": -0.0633, "mean_absolute_difference_as_percent_of_the_mean_size": 18.4, "mean_absolute_difference_in_changes_between_members_as_percent_of_their_mean_size": null}}}]}